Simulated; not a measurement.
{"material": "Fm-3m Pd(111) on P-31m BaSb₂O₆(10-11)", "family": "metals on semiconductors and insulators", "design": {"substrate": "BaSb2O6", "film": "Pd", "fit": 1}, "method": "One abrupt interface between two stoichiometric slabs in vacuum, at 0 K, with the film strained to the substrate. Indices are on the axes of each space group's standard setting. Each crystal was relaxed beforehand in r²SCAN+rVV10 in VASP. The learned potential PET-MAD ranked its faces and endings, and with D3 chose the arrangement, and but for magnetic metals and some other magnets set the film's thinning and inner displacements and each slab's far face, which DFT holds as they are. r²SCAN+rVV10 in our DFT code (PAW, 480 eV, dipole correction) relaxed up to 6 Å on each side of the interface, and the same atoms of each slab alone, for up to three pairs of endings. The values are those of the pair with the highest work of separation less the cost of its two cuts, which is the potential's less what the bare slabs gain in DFT. Band edges are those of the unstrained bulk crystals in HSE06, plus any spin–orbit shift from r²SCAN in VASP, lined up by the atoms' potentials in each slab's middle, and followed to the interface along any field there.", "check_against_measurements": {"summary": "The barriers were compared with published measurements on 249 pairs, whatever face was measured and with a pair's two barriers related by its measured gap, and were 0.45 eV off for electrons and 0.53 for holes (root mean square), with the largest misses on wide gaps. Their differences between two substrates under one metal beat predicting none, though for electrons only narrowly without the gaps of over 5 eV, but those between two metals on one substrate didn't: they were 0.44 eV off against 0.38, though 70% of those measured at 0.2 eV or more had the right sign. The works were compared with those of 62 pairs, mostly from liquid drops on ceramics or glass and then raised by 28% (the median by which the solid metals' calculated surface energies exceed their liquids' measured surface tensions), and were 0.76 J/m² too high on average, most of all on nitrides, SiC and diamond, and their differences were worse than predicting none (1.04 against 0.54 J/m²). The dipole is unchecked. Where two metals' barriers were calculated to differ by 0.65 eV or more, the measured difference was typically a third of that, so a ranking of metals is the calculation's, and may not hold in real contacts. The 25 electron barriers that were calculated at 0.6 eV or less, with 1.5 eV or more for holes, were 0.5 eV too low on average. About a fifth of the library was added after this comparison: most of its magnets, ordered alloys and semimetals, every crystal of over 24 atoms, and those with Pr, Nd or a noble gas. Eleven electron barriers with those metals, seven of them Cr's, were then 0.77 eV off, or 0.43 without Cr on BN, which was 2.2 eV too low. Three more were stopped unfinished.", "properties": {"electron barrier": {"bar": "missed, with an error in a change of substrate of 0.63 eV, against a bar of 0.40 and 1.31 for predicting no change", "least_change_taken_as_resolved": "0.65 eV"}, "hole barrier": {"bar": "missed, with an error in a change of substrate of 0.80 eV, against a bar of 0.40 and 1.71 for predicting no change", "least_change_taken_as_resolved": "0.8 eV"}}, "failed": {"a barrier's change between two metals on one substrate": "an error of 0.44 eV, against a bar of 0.40 and 0.38 for predicting no change", "work of separation": "an error in a change of 1.04 J/m², against a bar of 0.45 and 0.54 for predicting no change"}}, "known_limit": "Against measurements of liquid metals on crystals with a gap, this method's works of separation did worse than predicting no change. They are those of ideal, clean faces, and can be many times the measured ones, above all on diamond, SiC and nitrides.", "warnings": ["Nothing tests how far the two crystals would react in time, or whether this interface could be grown. Other faces, endings or oxygen contents can give very different values."], "substrate": {"formula": "BaSb2O6", "space_group": "P-31m", "lattice_lengths_A": [5.313, 5.313, 5.758], "face": "(10-11)", "cells_in_the_ending": 1, "outer_planes_before_relaxing": "O₂, Sb at 0.5 Å, BaO at 1.0 Å, O at 1.4 Å", "on_the_relaxed_bare_face": "each element's outermost atom lies at a depth of 0.0 Å for O, 0.7 Å for Sb and 1.0 Å for Ba", "hse06_gap_eV": 4.87, "r2scan_rvv10_gap_without_spin_orbit_coupling_eV": 3.77, "spin_orbit_coupling_included": true, "bare_ionisation_energy_eV": 8.55, "bare_electron_affinity_eV": 3.69}, "film": {"formula": "Pd", "space_group": "Fm-3m", "lattice_lengths_A": [3.897, 3.897, 3.897], "face": "(111)", "cells_in_the_ending": 1, "outer_planes_before_relaxing": "Pd, Pd at 2.3 Å", "note": "The lattice lengths are the unstrained crystal's, and the bare levels the strained film's.", "bare_work_function_eV": 5.34}, "fit": "12 cells of Pd(111) on 2 of BaSb₂O₆(10-11), with [10-1] along [1-210], in 78.3 Å² and 180 atoms; the film is strained by +2.9% and −3.6% in the plane and +0.6% along its normal", "values": {"electron_barrier_eV": 1.65, "hole_barrier_eV": 3.22, "work_of_separation_J_per_m2": 1.28, "shortest_distance_across_A": 2.05, "interface_dipole_eV": 0.01}, "standard_errors": {}, "definitions": {"electron_barrier_eV": "The substrate's conduction edge less the Fermi level.", "hole_barrier_eV": "The Fermi level less the substrate's valence edge.", "work_of_separation_J_per_m2": "The energy to part the interface into two relaxed slabs, with the film still strained.", "shortest_distance_across_A": "The shortest distance between an atom of the substrate and one of the film.", "interface_dipole_eV": "How far joining raises the film's levels against the substrate's, from where a common vacuum level puts them."}, "search": ["the learned potential PET-MAD, with D3's dispersion, relaxed 32 placings, and has a work of separation of 1.31 J/m² for this one", "BaSb₂O₆ ends, before relaxing and in one cell of its face, in O₂, Sb at 0.5 Å, BaO at 1.0 Å, O at 1.4 Å"], "other_endings": [], "bonding": "shortest distance across 2.05 Å (Pd–O, the film's atom first); contacts within 1.17 times their covalent radii and 0.7 Å of both atoms' shortest: Pd–O 5.1 per nm² at 2.05–2.19 Å, Pd–Sb 2.6 per nm² at 2.53–2.60 Å, Pd–Ba 3.8 per nm² at 3.35–3.69 Å", "structure": {"cell_A": [[5.313, 0.0, 0.0], [0.0, 14.742, 0.0], [0.0, 0.0, 48.0]], "symbols": "O O Sb O Ba O Sb O O O O Sb O Ba O Sb O O O O Sb O Ba O Sb O O O O Sb O Ba O Sb O O O O Sb O Ba O Sb O O O O Sb O Ba O Sb O O O O Sb O Ba O Sb O O O O Sb O Ba O Sb O O O O Sb O Ba O Sb O O O O Sb O Ba O Sb O O O O Sb O Ba O Sb O O O O Sb O Ba O Sb O O Pd Pd Pd Pd Pd Pd Pd Pd Pd Pd Pd Pd Pd Pd Pd Pd Pd Pd Pd Pd Pd Pd Pd Pd Pd Pd Pd Pd Pd Pd Pd Pd Pd Pd Pd Pd Pd Pd Pd Pd Pd Pd Pd Pd Pd Pd Pd Pd Pd Pd Pd Pd Pd Pd Pd Pd Pd Pd Pd Pd Pd Pd Pd Pd Pd Pd Pd Pd Pd Pd Pd Pd", "substrate_atoms": 108, "positions_from_the_learned_potential_A": [[1.59, 4.4, 7.33], [0.39, 1.65, 7.3], [0.04, 3.34, 8.01], [4.32, 5.06, 8.04], [2.54, 0.35, 8.33], [3.63, 2.74, 8.84], [2.65, 4.48, 9.0], [2.05, 6.35, 9.45], [1.06, 3.46, 9.68], [1.65, 0.09, 10.85], [3.31, 4.65, 10.88], [2.66, 6.46, 11.37], [4.3, 0.77, 11.7], [5.27, 3.26, 12.05], [1.02, 5.73, 12.27], [2.66, 0.04, 12.58], [2.04, 1.88, 13.08], [3.68, 6.39, 13.1], [4.29, 2.98, 14.46], [3.27, 0.13, 14.48], [2.66, 1.96, 14.98], [1.64, 3.65, 15.3], [2.66, 6.12, 15.58], [1.02, 1.23, 15.86], [0.0, 2.92, 16.18], [4.7, 4.75, 16.68], [3.68, 1.9, 16.69], [1.64, 5.85, 18.06], [0.61, 3.0, 18.08], [5.31, 4.83, 18.57], [4.29, 6.52, 18.89], [2.66, 1.63, 19.17], [3.68, 4.1, 19.46], [2.66, 5.79, 19.77], [4.7, 0.25, 20.27], [1.02, 4.77, 20.29], [1.64, 1.36, 21.65], [3.27, 5.87, 21.67], [5.31, 0.33, 22.17], [4.29, 2.03, 22.5], [5.26, 4.52, 22.81], [1.03, 6.98, 23.07], [2.65, 1.31, 23.38], [2.01, 3.15, 23.86], [1.02, 0.27, 23.89], [4.17, 4.27, 25.36], [3.2, 1.4, 25.3], [2.51, 3.23, 25.78], [1.51, 4.93, 26.13], [5.3, 14.73, 26.3], [0.84, 2.5, 26.59], [5.19, 4.24, 27.07], [4.58, 6.08, 27.5], [3.45, 3.14, 27.56], [4.25, 11.77, 7.33], [3.04, 9.02, 7.3], [2.7, 10.71, 8.01], [1.66, 12.43, 8.04], [5.19, 7.72, 8.33], [0.97, 10.11, 8.84], [5.31, 11.86, 9.0], [4.7, 13.72, 9.45], [3.71, 10.83, 9.68], [4.31, 7.47, 10.85], [0.65, 12.02, 10.88], [5.31, 13.83, 11.37], [1.64, 8.14, 11.7], [2.61, 10.63, 12.05], [3.68, 13.1, 12.27], [0.0, 7.42, 12.58], [4.7, 9.25, 13.08], [1.02, 13.77, 13.1], [1.64, 10.35, 14.46], [0.61, 7.5, 14.48], [5.31, 9.33, 14.98], [4.29, 11.02, 15.3], [0.0, 13.5, 15.58], [3.68, 8.6, 15.86], [2.66, 10.29, 16.18], [2.04, 12.12, 16.68], [1.02, 9.27, 16.69], [4.29, 13.23, 18.06], [3.27, 10.37, 18.08], [2.66, 12.2, 18.57], [1.64, 13.89, 18.89], [-0.0, 9.0, 19.17], [1.02, 11.47, 19.46], [0.0, 13.16, 19.77], [2.04, 7.62, 20.27], [3.68, 12.14, 20.29], [4.29, 8.73, 21.65], [0.61, 13.24, 21.67], [2.66, 7.71, 22.17], [1.65, 9.4, 22.47], [2.67, 11.88, 22.77], [3.68, 14.36, 23.09], [0.01, 8.68, 23.36], [4.77, 10.53, 23.85], [3.69, 7.65, 23.89], [1.75, 11.59, 25.3], [0.65, 8.75, 25.25], [0.08, 10.6, 25.75], [4.41, 12.29, 26.07], [2.64, 7.36, 26.28], [3.74, 9.86, 26.58], [2.78, 11.6, 27.02], [2.21, 13.45, 27.39], [1.11, 10.5, 27.49], [5.24, 5.86, 40.7], [1.25, 4.96, 38.44], [2.58, 4.06, 36.21], [5.26, 5.63, 33.98], [1.34, 4.72, 31.74], [1.3, 6.32, 29.48], [1.25, 3.41, 40.7], [2.58, 2.5, 38.44], [3.9, 1.6, 36.21], [1.24, 3.17, 33.99], [2.56, 2.28, 31.75], [2.65, 3.85, 29.48], [2.58, 5.86, 40.7], [3.91, 4.96, 38.44], [5.23, 4.06, 36.21], [2.6, 5.64, 33.98], [3.98, 4.73, 31.77], [3.96, 6.32, 29.43], [3.91, 3.41, 40.7], [5.23, 2.5, 38.44], [1.25, 1.6, 36.21], [3.9, 3.16, 33.99], [5.21, 2.26, 31.77], [0.03, 3.84, 29.58], [5.24, 0.95, 40.7], [1.25, 0.04, 38.44], [2.58, 13.89, 36.21], [5.21, 0.7, 33.99], [1.18, 14.55, 31.72], [1.22, 1.39, 29.49], [1.25, 13.23, 40.7], [2.58, 12.33, 38.44], [3.9, 11.43, 36.21], [1.23, 13.0, 33.97], [2.5, 12.11, 31.72], [2.45, 13.71, 29.39], [2.58, 0.95, 40.7], [3.91, 0.04, 38.44], [5.23, 13.89, 36.21], [2.55, 0.7, 33.97], [3.82, 14.56, 31.69], [3.88, 1.39, 29.46], [3.91, 13.23, 40.7], [5.23, 12.33, 38.44], [1.25, 11.43, 36.21], [3.88, 13.01, 33.96], [5.16, 12.1, 31.74], [5.12, 13.67, 29.49], [5.24, 10.78, 40.7], [1.25, 9.87, 38.44], [2.58, 8.97, 36.21], [5.24, 10.54, 33.98], [1.24, 9.63, 31.78], [1.02, 11.17, 29.55], [1.25, 8.32, 40.7], [2.58, 7.41, 38.44], [3.9, 6.52, 36.21], [1.28, 8.08, 33.99], [2.66, 7.17, 31.69], [2.52, 8.77, 29.51], [2.58, 10.78, 40.7], [3.91, 9.87, 38.44], [5.23, 8.97, 36.21], [2.58, 10.55, 33.98], [3.9, 9.67, 31.73], [3.71, 11.26, 29.42], [3.91, 8.32, 40.7], [5.23, 7.41, 38.44], [1.25, 6.52, 36.21], [3.93, 8.08, 33.97], [5.3, 7.19, 31.75], [5.17, 8.74, 29.49]], "relaxed_positions_A": [[1.59, 4.4, 7.33], [0.39, 1.65, 7.3], [0.04, 3.34, 8.01], [4.32, 5.06, 8.04], [2.54, 0.35, 8.33], [3.63, 2.74, 8.84], [2.65, 4.48, 9.0], [2.05, 6.35, 9.45], [1.06, 3.46, 9.68], [1.65, 0.09, 10.85], [3.31, 4.65, 10.88], [2.66, 6.46, 11.37], [4.3, 0.77, 11.7], [5.27, 3.26, 12.05], [1.02, 5.73, 12.27], [2.66, 0.04, 12.58], [2.04, 1.88, 13.08], [3.68, 6.39, 13.1], [4.29, 2.98, 14.46], [3.27, 0.13, 14.48], [2.66, 1.96, 14.98], [1.64, 3.65, 15.3], [2.66, 6.12, 15.58], [1.02, 1.23, 15.86], [0.0, 2.92, 16.18], [4.7, 4.75, 16.68], [3.68, 1.9, 16.69], [1.64, 5.85, 18.06], [0.61, 3.0, 18.08], [5.31, 4.83, 18.57], [4.29, 6.52, 18.89], [2.66, 1.63, 19.17], [3.68, 4.1, 19.46], [2.66, 5.79, 19.77], [4.7, 0.25, 20.27], [1.02, 4.77, 20.29], [1.64, 1.36, 21.65], [3.27, 5.87, 21.67], [5.31, 0.33, 22.17], [4.29, 2.02, 22.49], [5.26, 4.52, 22.83], [1.03, 6.98, 23.06], [2.65, 1.3, 23.37], [2.02, 3.14, 23.83], [1.02, 0.27, 23.88], [4.15, 4.26, 25.35], [3.2, 1.4, 25.28], [2.5, 3.22, 25.77], [1.49, 4.91, 26.09], [5.3, 14.72, 26.31], [0.82, 2.49, 26.54], [5.18, 4.23, 27.06], [4.6, 6.09, 27.45], [3.43, 3.13, 27.53], [4.25, 11.77, 7.33], [3.04, 9.02, 7.3], [2.7, 10.71, 8.01], [1.66, 12.43, 8.04], [5.19, 7.72, 8.33], [0.97, 10.11, 8.84], [5.31, 11.86, 9.0], [4.7, 13.72, 9.45], [3.71, 10.83, 9.68], [4.31, 7.47, 10.85], [0.65, 12.02, 10.88], [5.31, 13.83, 11.37], [1.64, 8.14, 11.7], [2.61, 10.63, 12.05], [3.68, 13.1, 12.27], [0.0, 7.42, 12.58], [4.7, 9.25, 13.08], [1.02, 13.77, 13.1], [1.64, 10.35, 14.46], [0.61, 7.5, 14.48], [5.31, 9.33, 14.98], [4.29, 11.02, 15.3], [0.0, 13.5, 15.58], [3.68, 8.6, 15.86], [2.66, 10.29, 16.18], [2.04, 12.12, 16.68], [1.02, 9.27, 16.69], [4.29, 13.23, 18.06], [3.27, 10.37, 18.08], [2.66, 12.2, 18.57], [1.64, 13.89, 18.89], [0.0, 9.0, 19.17], [1.02, 11.47, 19.46], [0.0, 13.16, 19.77], [2.04, 7.62, 20.27], [3.68, 12.14, 20.29], [4.29, 8.73, 21.65], [0.61, 13.24, 21.67], [2.66, 7.71, 22.17], [1.65, 9.39, 22.46], [2.67, 11.87, 22.78], [3.68, 14.36, 23.07], [0.01, 8.68, 23.35], [4.79, 10.53, 23.83], [3.69, 7.65, 23.88], [1.74, 11.58, 25.29], [0.66, 8.75, 25.23], [0.08, 10.58, 25.73], [4.4, 12.27, 26.04], [2.63, 7.36, 26.28], [3.73, 9.84, 26.53], [2.78, 11.58, 27.01], [2.2, 13.44, 27.36], [1.1, 10.46, 27.46], [5.25, 5.89, 40.71], [1.26, 4.98, 38.45], [2.59, 4.08, 36.22], [5.28, 5.65, 33.97], [1.34, 4.74, 31.73], [1.31, 6.3, 29.46], [1.26, 3.43, 40.71], [2.59, 2.52, 38.45], [3.91, 1.63, 36.22], [1.25, 3.19, 33.98], [2.57, 2.29, 31.75], [2.69, 3.84, 29.46], [2.59, 5.89, 40.71], [3.92, 4.98, 38.45], [5.24, 4.08, 36.22], [2.62, 5.66, 33.98], [3.98, 4.75, 31.76], [3.97, 6.31, 29.41], [3.92, 3.43, 40.71], [5.24, 2.52, 38.45], [1.26, 1.63, 36.22], [3.9, 3.19, 33.99], [5.22, 2.27, 31.76], [0.06, 3.84, 29.56], [5.25, 0.97, 40.71], [1.26, 0.07, 38.45], [2.59, 13.91, 36.22], [5.2, 0.72, 33.99], [1.18, 14.57, 31.71], [1.23, 1.38, 29.48], [1.26, 13.26, 40.71], [2.59, 12.35, 38.45], [3.91, 11.46, 36.22], [1.22, 13.02, 33.97], [2.48, 12.13, 31.72], [2.48, 13.7, 29.37], [2.59, 0.97, 40.71], [3.92, 0.07, 38.45], [5.24, 13.91, 36.22], [2.55, 0.72, 33.96], [3.83, 14.57, 31.68], [3.89, 1.37, 29.45], [3.92, 13.26, 40.71], [5.24, 12.35, 38.45], [1.26, 11.46, 36.22], [3.88, 13.03, 33.95], [5.15, 12.1, 31.72], [5.14, 13.67, 29.48], [5.25, 10.8, 40.71], [1.26, 9.89, 38.45], [2.59, 9.0, 36.22], [5.24, 10.57, 33.98], [1.24, 9.66, 31.77], [1.02, 11.17, 29.49], [1.26, 8.34, 40.71], [2.59, 7.44, 38.45], [3.91, 6.54, 36.22], [1.29, 8.1, 33.98], [2.65, 7.18, 31.68], [2.52, 8.75, 29.51], [2.59, 10.8, 40.71], [3.92, 9.89, 38.45], [5.24, 9.0, 36.22], [2.59, 10.57, 33.98], [3.89, 9.67, 31.73], [3.7, 11.26, 29.42], [3.92, 8.34, 40.71], [5.24, 7.44, 38.45], [1.26, 6.54, 36.22], [3.94, 8.1, 33.97], [5.29, 7.21, 31.73], [5.17, 8.74, 29.49]], "largest_force_eV_per_A": 0.028}, "run_times": ["structure search with the learned potential PET-MAD and D3 (180 atoms): 406 s on 16 vCPUs (AMD EPYC).", "r²SCAN+rVV10 potentials and edges of a bulk crystal in our DFT code (9 atoms): 5 s on 16 vCPUs (AMD EPYC).", "HSE06 band edges of a bulk crystal in our DFT code (9 atoms): 8 s on 16 vCPUs (AMD EPYC).", "r²SCAN+rVV10 relaxation of a slab in our DFT code, 3 runs (72 to 180 atoms): 79 to 1,227 s each on 16 vCPUs (AMD EPYC).", "r²SCAN+rVV10 single point of a slab in our DFT code, 3 runs (72 to 180 atoms): 80 to 672 s each on 16 vCPUs (AMD EPYC)."]}